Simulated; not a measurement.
{"material": "Pnma SrGd₂O₄(001) on P4/ncc Sr₃SiO₅(110)", "family": "junctions of semiconductors and insulators", "design": {"substrate": "Sr3SiO5", "film": "SrGd2O4", "fit": 1}, "method": "One abrupt interface between two stoichiometric slabs in vacuum, at 0 K, with the film strained to the substrate. Indices are on the axes of each space group's standard setting. Each crystal was relaxed beforehand in r²SCAN+rVV10 in VASP. The learned potential PET-MAD ranked its faces and endings, and with D3 chose the arrangement, and but for magnetic metals and some other magnets set the film's thinning and inner displacements and each slab's far face, which DFT holds as they are. r²SCAN+rVV10 in our DFT code (PAW, 480 eV, dipole correction) relaxed up to 6 Å on each side of the interface, and the same atoms of each slab alone, for up to three pairs of endings. The values are those of the pair with the highest work of separation less the cost of its two cuts, which is the potential's less what the bare slabs gain in DFT. Band edges are those of the unstrained bulk crystals in HSE06, plus any spin–orbit shift from r²SCAN in VASP, lined up by the atoms' potentials in each slab's middle, and followed to the interface along any field there.", "check_against_measurements": {"summary": "The valence offsets were compared with published measurements on 103 pairs, whatever face was measured, and the conduction offsets on 40, many of them derived from measured gaps. They were 0.91 and 0.93 eV off (root mean square). Half of the valence offsets were within 0.38 eV, but 19 missed by over 1 eV, and the worst by 3.9 eV. Sorted afterwards, those with a face that is said to be made neutral by a partly filled plane, or with a warning of a field, did no better than predicting no change, and those with a gap of over 6 eV were about 1.2 eV off. The work and the dipole are unchecked. About a fifth of the library was added after this comparison: most of its magnets, ordered alloys and semimetals, every crystal of over 24 atoms, and those with Pr, Nd or a noble gas.", "properties": {"valence offset": {"bar": "missed, with a mean error in a change of 0.92 eV, against a bar of 0.35 and 1.76 for predicting no change", "least_change_taken_as_resolved": "0.95 eV"}, "conduction offset": {"bar": "missed, with a mean error in a change of 0.70 eV, against a bar of 0.35 and 1.42 for predicting no change", "least_change_taken_as_resolved": "0.95 eV"}}}, "known_limit": "Where our DFT code holds a lanthanide's 4f shell in the core, it uses pslibrary's PAW files with an added f projector. That projector was set by agreement with VASP, so a repeat in VASP isn't wholly independent.", "warnings": ["The 4f electrons of Gd are held in the core, as for a trivalent atom, by pslibrary's PAW files with an added f projector that was set by agreement with VASP.", "Only those faces of Sr₃SiO₅ that have small cells were tried, so it may have one of lower energy.", "Only those faces of SrGd₂O₄ that have small cells were tried, so it may have one of lower energy.", "Nothing tests how far the two crystals would react in time, or whether this interface could be grown. Other faces, endings or oxygen contents can give very different values."], "caution": "Some of these results are doubtful; see the notes after them.", "substrate": {"formula": "Sr3SiO5", "space_group": "P4/ncc", "lattice_lengths_A": [6.902, 6.902, 10.787], "face": "(110)", "cells_in_the_ending": 1, "outer_planes_before_relaxing": "Sr₂O₂, Sr₂ at 0.6 Å, O₄ at 1.2 Å, Sr₄Si₄O₄ at 2.4 Å (the cut goes through a plane of Sr₄O₄, and leaves it partly filled, with Sr₂O₂)", "on_the_relaxed_bare_face": "each element's outermost atom lies at a depth of 0.0 Å for O, 0.2 Å for Sr and 2.3 Å for Si", "hse06_gap_eV": 5.61, "r2scan_rvv10_gap_without_spin_orbit_coupling_eV": 4.64, "spin_orbit_coupling_included": true, "bare_ionisation_energy_eV": 4.77, "bare_electron_affinity_eV": -0.84}, "film": {"formula": "SrGd2O4", "space_group": "Pnma", "lattice_lengths_A": [10.054, 3.45, 11.98], "face": "(001)", "cells_in_the_ending": 1, "outer_planes_before_relaxing": "O, O at 0.4 Å, Sr at 0.8 Å, Gd₂ at 1.3 Å", "on_the_relaxed_bare_face": "each element's outermost atom lies at a depth of 0.0 Å for O, 0.8 Å for Sr and 0.9 Å for Gd", "note": "The lattice lengths are the unstrained crystal's, and the bare levels the strained film's.", "hse06_gap_eV": 5.09, "r2scan_rvv10_gap_without_spin_orbit_coupling_eV": 4.07, "spin_orbit_coupling_included": true, "bare_ionisation_energy_eV": 6.37, "bare_electron_affinity_eV": 1.29}, "fit": "3 cells of SrGd₂O₄(001) on 1 of Sr₃SiO₅(110), with [100] along [1-10], in 105.3 Å² and 312 atoms; the film is strained by +4.2% and −2.9% in the plane and −0.7% along its normal", "values": {"valence_offset_eV": -0.47, "conduction_offset_eV": -0.99, "work_of_separation_J_per_m2": 1.12, "shortest_distance_across_A": 2.37, "interface_dipole_eV": 1.14, "alignment": "staggered (type II), with the lower conduction edge in SrGd₂O₄ and the higher valence edge in Sr₃SiO₅"}, "standard_errors": {}, "definitions": {"valence_offset_eV": "The film's valence edge less the substrate's.", "conduction_offset_eV": "The film's conduction edge less the substrate's.", "work_of_separation_J_per_m2": "The energy to part the interface into two relaxed slabs, with the film still strained.", "shortest_distance_across_A": "The shortest distance between an atom of the substrate and one of the film.", "interface_dipole_eV": "How far joining raises the film's levels against the substrate's, from where a common vacuum level puts them."}, "search": ["the learned potential PET-MAD, with D3's dispersion, relaxed 48 placings of 2 pairs of endings, and has a work of separation of 1.20 J/m² for this one", "Sr₃SiO₅ ends, before relaxing and in one cell of its face, in Sr₂O₂, Sr₂ at 0.6 Å, O₄ at 1.2 Å, Sr₄Si₄O₄ at 2.4 Å (the cut goes through a plane of Sr₄O₄, and leaves it partly filled, with Sr₂O₂)", "SrGd₂O₄ ends, before relaxing and in one cell of its face, in O, O at 0.4 Å, Sr at 0.8 Å, Gd₂ at 1.3 Å", "the potential has no spin, and was given Y in place of Gd"], "other_endings": ["in the same DFT with Sr₃SiO₅ ending in Sr, Sr₂O₂ at 0.6 Å, Sr at 1.3 Å, O₄ at 1.8 Å (the cut goes through a plane of Sr₂, and leaves it partly filled, with Sr), which ranks 0.08 J/m² behind: valence offset −0.52 eV, conduction offset −1.04 eV, dipole +1.91 eV and work of separation 1.05 J/m², with a bare ionisation energy of 3.95 eV for Sr₃SiO₅ and Gd–O nearest across (its joined cell's furthest atom, of Sr, moved 0.65 Å; less sure, for states deep in a bare slab's gap)"], "bonding": "shortest distance across 2.37 Å (Gd–O, the film's atom first); contacts within 1.17 times their covalent radii and 0.7 Å of both atoms' shortest: Gd–O 1.9 per nm² at 2.37–2.40 Å, Sr–O 3.8 per nm² at 2.44–2.66 Å, O–Sr 8.5 per nm² at 2.55–2.99 Å, Gd–Sr 1.9 per nm² at 3.20–4.44 Å", "structure": {"cell_A": [[9.762, 0.0, 0.0], [0.0, 10.787, 0.0], [0.0, 0.0, 56.0]], "symbols": "Sr Sr O O Sr Sr O O O O O O O O Sr Sr Sr Sr Si Si Si Si O O O O O O O O Sr Sr Sr Sr Sr Sr O O O O Sr Sr O O O O O O O O Sr Sr Sr Sr Si Si Si Si O O O O O O O O Sr Sr Sr Sr Sr Sr O O O O Sr Sr O O O O O O O O Sr Sr Sr Sr Si Si Si Si O O O O O O O O Sr Sr Sr Sr Sr Sr O O O O Sr Sr O O O O O O O O Sr Sr Sr Sr Si Si Si Si O O O O O O O O Sr Sr Sr Sr O O O O Sr Gd Gd O O O O Gd Gd Sr O O O O Sr Gd Gd O O O O Gd Gd Sr O O O O Sr Gd Gd O O O O Gd Gd Sr O O O O Sr Gd Gd O O O O Gd Gd Sr O O O O Sr Gd Gd O O O O Gd Gd Sr O O O O Sr Gd Gd O O O O Gd Gd Sr O O O O Sr Gd Gd O O O O Gd Gd Sr O O O O Sr Gd Gd O O O O Gd Gd Sr O O O O Sr Gd Gd O O O O Gd Gd Sr O O O O Sr Gd Gd O O O O Gd Gd Sr O O O O Sr Gd Gd O O O O Gd Gd Sr O O O O Sr Gd Gd O O O O Gd Gd Sr O O", "substrate_atoms": 144, "positions_from_the_learned_potential_A": [[7.37, 10.73, 6.83], [7.28, 5.26, 6.84], [6.82, 2.92, 6.67], [7.82, 8.4, 6.66], [4.75, 2.41, 7.17], [0.11, 7.84, 7.16], [9.66, 4.8, 7.49], [5.17, 6.29, 7.67], [4.97, 10.26, 7.47], [9.49, 0.91, 7.68], [3.81, 4.11, 8.7], [8.55, 6.54, 9.05], [6.09, 1.14, 9.1], [1.08, 9.51, 8.71], [1.77, 2.73, 9.04], [3.11, 8.11, 9.04], [7.97, 2.67, 8.91], [6.67, 8.08, 8.87], [4.85, 0.07, 8.96], [9.75, 10.72, 8.95], [0.02, 5.46, 8.96], [4.9, 5.32, 8.93], [1.35, 6.38, 9.18], [6.3, 4.52, 9.29], [8.35, 9.92, 9.3], [3.52, 1.0, 9.2], [4.49, 6.31, 10.18], [9.68, 4.29, 10.09], [0.39, 0.93, 10.2], [4.95, 9.66, 10.07], [9.72, 8.13, 10.76], [4.92, 2.74, 10.76], [2.45, 0.07, 11.41], [7.27, 10.76, 11.39], [7.37, 5.36, 11.39], [2.43, 5.47, 11.41], [2.43, 2.98, 11.38], [7.24, 7.84, 11.42], [7.4, 2.45, 11.43], [2.45, 8.37, 11.38], [0.0, 2.7, 12.02], [4.88, 8.09, 12.02], [5.13, 4.4, 12.56], [0.25, 6.39, 12.56], [9.51, 9.79, 12.56], [4.63, 0.99, 12.56], [8.49, 4.4, 13.58], [3.61, 6.39, 13.58], [1.27, 0.99, 13.58], [6.15, 9.79, 13.58], [6.69, 2.7, 13.83], [7.95, 8.09, 13.83], [3.07, 2.7, 13.83], [1.81, 8.09, 13.83], [0.0, 0.0, 13.83], [4.88, 0.0, 13.83], [4.88, 5.39, 13.83], [0.0, 5.39, 13.83], [6.15, 6.39, 14.08], [1.27, 4.4, 14.08], [3.61, 9.79, 14.08], [8.49, 0.99, 14.08], [9.51, 6.39, 15.1], [4.63, 4.4, 15.1], [5.13, 0.99, 15.1], [0.25, 9.79, 15.1], [4.88, 8.09, 15.64], [0.0, 2.7, 15.64], [7.32, 0.08, 16.27], [2.44, 10.71, 16.27], [2.44, 5.32, 16.27], [7.32, 5.47, 16.27], [7.32, 2.98, 16.27], [2.44, 7.81, 16.27], [2.44, 2.42, 16.27], [7.32, 8.37, 16.27], [4.88, 2.7, 16.9], [0.0, 8.09, 16.9], [0.25, 4.4, 17.44], [5.13, 6.39, 17.44], [4.63, 9.79, 17.44], [9.51, 0.99, 17.44], [3.61, 4.4, 18.46], [8.49, 6.39, 18.46], [6.15, 0.99, 18.46], [1.27, 9.79, 18.46], [1.81, 2.7, 18.71], [3.07, 8.09, 18.71], [7.95, 2.7, 18.71], [6.69, 8.09, 18.71], [4.88, 0.0, 18.71], [0.0, 0.0, 18.71], [0.0, 5.39, 18.71], [4.88, 5.39, 18.71], [1.27, 6.39, 18.96], [6.15, 4.4, 18.96], [8.49, 9.79, 18.96], [3.61, 0.99, 18.96], [4.63, 6.39, 19.98], [9.51, 4.4, 19.98], [0.25, 0.99, 19.98], [5.13, 9.79, 19.98], [9.7, 8.05, 20.5], [4.88, 2.76, 20.51], [2.5, 0.03, 21.11], [7.31, 10.79, 21.19], [7.36, 5.29, 21.21], [2.42, 5.46, 21.1], [2.46, 3.0, 21.23], [7.35, 7.76, 21.19], [7.33, 2.53, 21.17], [2.36, 8.31, 21.08], [9.76, 2.7, 21.8], [4.92, 8.05, 21.77], [5.22, 4.46, 22.3], [0.2, 6.27, 22.49], [9.47, 9.67, 22.33], [4.89, 1.01, 22.17], [8.47, 4.35, 23.59], [3.48, 6.33, 23.28], [1.32, 0.83, 23.29], [6.22, 9.8, 23.41], [6.53, 2.69, 23.62], [7.98, 8.03, 23.68], [3.05, 2.67, 23.71], [1.74, 8.11, 23.41], [9.7, 10.75, 23.53], [4.91, 10.77, 23.43], [4.86, 5.44, 23.56], [0.0, 5.33, 23.83], [6.0, 6.59, 23.76], [1.21, 4.25, 24.11], [3.68, 9.69, 23.36], [8.53, 1.1, 23.53], [0.08, 6.4, 25.09], [4.54, 4.43, 24.78], [4.7, 0.96, 24.71], [0.11, 9.81, 24.86], [5.11, 8.31, 25.33], [9.42, 2.54, 25.28], [2.5, 10.54, 25.42], [2.63, 5.78, 25.64], [2.61, 8.16, 25.87], [1.72, 1.76, 26.29], [2.85, 8.4, 49.34], [9.57, 10.2, 48.79], [5.04, 8.4, 48.58], [1.98, 10.2, 48.47], [8.53, 8.41, 48.18], [6.8, 10.19, 48.12], [3.98, 10.2, 47.08], [1.24, 8.41, 46.82], [8.03, 8.4, 46.09], [6.51, 10.2, 45.78], [3.19, 8.4, 45.66], [0.08, 10.21, 45.32], [5.31, 8.4, 44.91], [2.59, 10.2, 44.5], [7.47, 10.2, 43.73], [0.4, 8.39, 43.31], [4.91, 10.22, 42.93], [8.06, 8.39, 42.52], [1.64, 10.15, 42.43], [3.15, 8.43, 42.1], [6.1, 8.35, 41.32], [8.67, 10.24, 40.96], [1.85, 10.17, 40.18], [3.37, 8.44, 39.85], [6.71, 10.2, 39.76], [0.1, 8.38, 39.35], [4.61, 10.2, 38.98], [7.3, 8.39, 38.55], [2.42, 8.39, 37.78], [9.49, 10.2, 37.36], [4.98, 8.38, 36.98], [1.83, 10.2, 36.57], [8.25, 8.44, 36.48], [6.73, 10.17, 36.15], [3.79, 10.25, 35.37], [1.22, 8.35, 35.01], [8.03, 8.43, 34.23], [6.52, 10.15, 33.9], [3.18, 8.39, 33.81], [0.03, 10.22, 33.4], [5.28, 8.39, 33.02], [2.59, 10.2, 32.6], [7.48, 10.15, 31.88], [0.43, 8.39, 31.4], [4.94, 10.2, 30.95], [8.1, 8.4, 30.56], [1.66, 10.13, 30.53], [3.16, 8.38, 30.24], [6.15, 8.41, 29.4], [8.64, 10.16, 29.18], [1.76, 10.01, 28.21], [3.4, 8.38, 28.04], [6.76, 10.24, 27.86], [0.11, 8.34, 26.93], [4.56, 10.19, 27.33], [7.31, 8.38, 26.58], [2.85, 1.21, 49.34], [9.57, 3.01, 48.79], [5.04, 1.21, 48.58], [1.98, 3.01, 48.47], [8.53, 1.22, 48.18], [6.8, 3.0, 48.12], [3.98, 3.01, 47.08], [1.24, 1.21, 46.82], [8.03, 1.21, 46.09], [6.51, 3.0, 45.78], [3.19, 1.21, 45.66], [0.08, 3.02, 45.32], [5.31, 1.21, 44.91], [2.59, 3.01, 44.5], [7.47, 3.01, 43.73], [0.4, 1.2, 43.31], [4.91, 3.03, 42.93], [8.06, 1.2, 42.52], [1.64, 2.96, 42.43], [3.15, 1.24, 42.1], [6.1, 1.16, 41.32], [8.67, 3.05, 40.96], [1.85, 2.98, 40.18], [3.37, 1.25, 39.85], [6.71, 3.01, 39.76], [0.1, 1.18, 39.35], [4.61, 3.01, 38.98], [7.3, 1.2, 38.55], [2.42, 1.2, 37.78], [9.49, 3.01, 37.36], [4.98, 1.18, 36.98], [1.83, 3.01, 36.57], [8.25, 1.25, 36.48], [6.73, 2.98, 36.15], [3.79, 3.05, 35.37], [1.22, 1.16, 35.01], [8.03, 1.24, 34.23], [6.52, 2.96, 33.9], [3.18, 1.2, 33.81], [0.03, 3.03, 33.4], [5.28, 1.2, 33.02], [2.59, 3.01, 32.6], [7.45, 3.02, 31.88], [0.42, 1.17, 31.34], [4.91, 2.97, 31.05], [8.02, 1.18, 30.77], [1.62, 3.03, 30.61], [3.1, 1.18, 30.11], [6.19, 1.15, 29.49], [8.79, 3.04, 29.32], [2.01, 3.33, 28.5], [3.39, 1.41, 27.92], [6.85, 2.97, 27.96], [0.15, 1.12, 28.06], [4.71, 3.02, 27.68], [7.82, 1.31, 26.88], [2.85, 4.8, 49.34], [9.57, 6.61, 48.79], [5.04, 4.8, 48.58], [1.98, 6.6, 48.47], [8.53, 4.81, 48.18], [6.8, 6.6, 48.12], [3.98, 6.6, 47.08], [1.24, 4.81, 46.82], [8.03, 4.8, 46.09], [6.51, 6.6, 45.78], [3.19, 4.81, 45.66], [0.08, 6.61, 45.32], [5.31, 4.8, 44.91], [2.59, 6.6, 44.5], [7.47, 6.6, 43.73], [0.4, 4.8, 43.31], [4.91, 6.62, 42.93], [8.06, 4.8, 42.52], [1.64, 6.56, 42.43], [3.15, 4.83, 42.1], [6.1, 4.75, 41.32], [8.67, 6.65, 40.96], [1.85, 6.57, 40.18], [3.37, 4.85, 39.85], [6.71, 6.6, 39.76], [0.1, 4.78, 39.35], [4.61, 6.61, 38.98], [7.3, 4.8, 38.55], [2.42, 4.8, 37.78], [9.49, 6.6, 37.36], [4.98, 4.78, 36.98], [1.83, 6.6, 36.57], [8.25, 4.85, 36.48], [6.73, 6.57, 36.15], [3.79, 6.65, 35.37], [1.22, 4.75, 35.01], [8.03, 4.83, 34.23], [6.52, 6.55, 33.9], [3.18, 4.8, 33.81], [0.03, 6.63, 33.4], [5.28, 4.8, 33.02], [2.59, 6.6, 32.6], [7.48, 6.63, 31.86], [0.39, 4.84, 31.42], [4.97, 6.69, 31.09], [8.03, 4.82, 30.72], [1.66, 6.61, 30.57], [3.26, 4.88, 30.48], [6.05, 4.88, 29.46], [8.73, 6.59, 29.15], [2.0, 6.42, 28.26], [3.8, 4.82, 28.43], [6.83, 6.52, 27.82], [0.14, 4.84, 27.85], [4.67, 6.6, 27.27], [7.72, 4.66, 26.92]], "relaxed_positions_A": [[7.37, 10.73, 6.83], [7.28, 5.26, 6.84], [6.82, 2.92, 6.67], [7.82, 8.4, 6.66], [4.75, 2.41, 7.17], [0.11, 7.84, 7.16], [9.66, 4.8, 7.49], [5.17, 6.29, 7.67], [4.97, 10.26, 7.47], [9.49, 0.91, 7.68], [3.81, 4.11, 8.7], [8.55, 6.54, 9.05], [6.09, 1.14, 9.1], [1.08, 9.51, 8.71], [1.77, 2.73, 9.04], [3.11, 8.11, 9.04], [7.97, 2.67, 8.91], [6.67, 8.08, 8.87], [4.85, 0.07, 8.96], [9.75, 10.72, 8.95], [0.02, 5.46, 8.96], [4.9, 5.32, 8.93], [1.35, 6.38, 9.18], [6.3, 4.52, 9.29], [8.35, 9.92, 9.3], [3.52, 1.0, 9.2], [4.49, 6.31, 10.18], [9.68, 4.29, 10.09], [0.39, 0.93, 10.2], [4.95, 9.66, 10.07], [9.72, 8.13, 10.76], [4.92, 2.74, 10.76], [2.45, 0.07, 11.41], [7.27, 10.76, 11.39], [7.37, 5.36, 11.39], [2.43, 5.47, 11.41], [2.43, 2.98, 11.38], [7.24, 7.84, 11.42], [7.4, 2.45, 11.43], [2.45, 8.37, 11.38], [0.0, 2.7, 12.02], [4.88, 8.09, 12.02], [5.13, 4.4, 12.56], [0.25, 6.39, 12.56], [9.51, 9.79, 12.56], [4.63, 0.99, 12.56], [8.49, 4.4, 13.58], [3.61, 6.39, 13.58], [1.27, 0.99, 13.58], [6.15, 9.79, 13.58], [6.69, 2.7, 13.83], [7.95, 8.09, 13.83], [3.07, 2.7, 13.83], [1.81, 8.09, 13.83], [0.0, 0.0, 13.83], [4.88, 0.0, 13.83], [4.88, 5.39, 13.83], [0.0, 5.39, 13.83], [6.15, 6.39, 14.08], [1.27, 4.4, 14.08], [3.61, 9.79, 14.08], [8.49, 0.99, 14.08], [9.51, 6.39, 15.1], [4.63, 4.4, 15.1], [5.13, 0.99, 15.1], [0.25, 9.79, 15.1], [4.88, 8.09, 15.64], [0.0, 2.7, 15.64], [7.32, 0.08, 16.27], [2.44, 10.71, 16.27], [2.44, 5.32, 16.27], [7.32, 5.47, 16.27], [7.32, 2.98, 16.27], [2.44, 7.81, 16.27], [2.44, 2.42, 16.27], [7.32, 8.37, 16.27], [4.88, 2.7, 16.9], [0.0, 8.09, 16.9], [0.25, 4.4, 17.44], [5.13, 6.39, 17.44], [4.63, 9.79, 17.44], [9.51, 0.99, 17.44], [3.61, 4.4, 18.46], [8.49, 6.39, 18.46], [6.15, 0.99, 18.46], [1.27, 9.79, 18.46], [1.81, 2.7, 18.71], [3.07, 8.09, 18.71], [7.95, 2.7, 18.71], [6.69, 8.09, 18.71], [4.88, 0.0, 18.71], [0.0, 0.0, 18.71], [0.0, 5.39, 18.71], [4.88, 5.39, 18.71], [1.27, 6.39, 18.96], [6.15, 4.4, 18.96], [8.49, 9.79, 18.96], [3.61, 0.99, 18.96], [4.63, 6.39, 19.98], [9.51, 4.4, 19.98], [0.25, 0.99, 19.98], [5.13, 9.79, 19.98], [9.7, 8.05, 20.49], [4.88, 2.76, 20.49], [2.51, 0.03, 21.11], [7.32, 10.78, 21.18], [7.36, 5.29, 21.21], [2.42, 5.47, 21.1], [2.46, 2.99, 21.22], [7.35, 7.78, 21.18], [7.32, 2.53, 21.16], [2.36, 8.3, 21.07], [9.77, 2.7, 21.79], [4.92, 8.05, 21.76], [5.2, 4.46, 22.28], [0.2, 6.28, 22.47], [9.48, 9.68, 22.32], [4.88, 1.01, 22.15], [8.46, 4.37, 23.57], [3.48, 6.34, 23.28], [1.33, 0.83, 23.29], [6.22, 9.8, 23.39], [6.54, 2.68, 23.58], [7.99, 8.03, 23.67], [3.05, 2.69, 23.68], [1.75, 8.11, 23.4], [9.71, 10.76, 23.52], [4.91, 10.78, 23.42], [4.86, 5.44, 23.55], [0.0, 5.34, 23.81], [6.0, 6.59, 23.74], [1.21, 4.25, 24.08], [3.68, 9.69, 23.36], [8.54, 1.11, 23.53], [0.1, 6.41, 25.07], [4.54, 4.43, 24.77], [4.7, 0.97, 24.69], [0.13, 9.82, 24.86], [5.11, 8.32, 25.32], [9.41, 2.56, 25.28], [2.51, 10.55, 25.42], [2.64, 5.79, 25.64], [2.61, 8.17, 25.87], [1.7, 1.77, 26.29], [2.81, 8.39, 49.44], [9.54, 10.19, 48.88], [5.0, 8.39, 48.68], [1.94, 10.19, 48.56], [8.49, 8.4, 48.28], [6.76, 10.18, 48.22], [3.94, 10.19, 47.17], [1.2, 8.4, 46.92], [8.0, 8.39, 46.19], [6.47, 10.19, 45.88], [3.15, 8.39, 45.75], [0.04, 10.2, 45.42], [5.27, 8.39, 45.0], [2.55, 10.19, 44.6], [7.43, 10.19, 43.82], [0.36, 8.38, 43.41], [4.88, 10.21, 43.02], [8.02, 8.38, 42.62], [1.61, 10.14, 42.53], [3.12, 8.42, 42.2], [6.06, 8.34, 41.41], [8.63, 10.24, 41.06], [1.82, 10.16, 40.28], [3.33, 8.43, 39.95], [6.67, 10.19, 39.86], [0.06, 8.37, 39.45], [4.57, 10.19, 39.07], [7.26, 8.38, 38.65], [2.38, 8.38, 37.87], [9.45, 10.19, 37.45], [4.94, 8.37, 37.07], [1.79, 10.19, 36.67], [8.21, 8.43, 36.58], [6.7, 10.16, 36.25], [3.75, 10.24, 35.46], [1.18, 8.34, 35.11], [8.0, 8.42, 34.33], [6.48, 10.14, 34.0], [3.14, 8.38, 33.91], [-0.01, 10.21, 33.5], [5.24, 8.38, 33.12], [2.55, 10.19, 32.7], [7.44, 10.14, 31.94], [0.4, 8.38, 31.51], [4.91, 10.19, 31.03], [8.08, 8.39, 30.61], [1.61, 10.13, 30.58], [3.15, 8.37, 30.32], [6.11, 8.41, 29.4], [8.67, 10.18, 29.25], [1.78, 10.01, 28.23], [3.44, 8.38, 28.08], [6.78, 10.24, 27.85], [0.17, 8.34, 26.9], [4.57, 10.18, 27.29], [7.33, 8.37, 26.57], [2.81, 1.2, 49.44], [9.54, 3.0, 48.88], [5.0, 1.2, 48.68], [1.94, 3.0, 48.56], [8.49, 1.21, 48.28], [6.76, 2.99, 48.22], [3.94, 3.0, 47.17], [1.2, 1.2, 46.92], [8.0, 1.2, 46.19], [6.47, 3.0, 45.88], [3.15, 1.2, 45.75], [0.04, 3.01, 45.42], [5.27, 1.2, 45.0], [2.55, 3.0, 44.6], [7.43, 3.0, 43.82], [0.36, 1.19, 43.41], [4.88, 3.02, 43.02], [8.02, 1.19, 42.62], [1.61, 2.95, 42.53], [3.12, 1.23, 42.2], [6.06, 1.15, 41.41], [8.63, 3.04, 41.06], [1.82, 2.97, 40.28], [3.33, 1.24, 39.95], [6.67, 3.0, 39.86], [0.06, 1.18, 39.45], [4.57, 3.0, 39.07], [7.26, 1.19, 38.65], [2.38, 1.19, 37.87], [9.45, 3.0, 37.45], [4.94, 1.18, 37.07], [1.79, 3.0, 36.67], [8.21, 1.24, 36.58], [6.7, 2.97, 36.25], [3.75, 3.05, 35.46], [1.18, 1.15, 35.11], [8.0, 1.23, 34.33], [6.48, 2.95, 34.0], [3.14, 1.19, 33.91], [-0.01, 3.02, 33.5], [5.24, 1.19, 33.12], [2.55, 3.0, 32.7], [7.41, 3.01, 31.94], [0.4, 1.16, 31.47], [4.87, 2.96, 31.14], [8.0, 1.17, 30.82], [1.57, 3.02, 30.68], [3.09, 1.17, 30.18], [6.15, 1.13, 29.52], [8.83, 3.02, 29.38], [2.02, 3.31, 28.54], [3.4, 1.39, 27.96], [6.86, 2.96, 28.0], [0.18, 1.13, 28.08], [4.72, 3.02, 27.66], [7.87, 1.31, 26.9], [2.81, 4.8, 49.44], [9.54, 6.6, 48.88], [5.0, 4.79, 48.68], [1.94, 6.59, 48.56], [8.49, 4.8, 48.28], [6.76, 6.59, 48.22], [3.94, 6.59, 47.17], [1.2, 4.8, 46.92], [8.0, 4.8, 46.19], [6.47, 6.59, 45.88], [3.15, 4.8, 45.75], [0.04, 6.6, 45.42], [5.27, 4.8, 45.0], [2.55, 6.59, 44.6], [7.43, 6.59, 43.82], [0.36, 4.79, 43.41], [4.88, 6.61, 43.02], [8.02, 4.79, 42.62], [1.61, 6.55, 42.53], [3.12, 4.82, 42.2], [6.06, 4.74, 41.41], [8.63, 6.64, 41.06], [1.82, 6.56, 40.28], [3.33, 4.84, 39.95], [6.67, 6.59, 39.86], [0.06, 4.77, 39.45], [4.57, 6.6, 39.07], [7.26, 4.79, 38.65], [2.38, 4.79, 37.87], [9.45, 6.6, 37.45], [4.94, 4.77, 37.07], [1.79, 6.59, 36.67], [8.21, 4.84, 36.58], [6.7, 6.56, 36.25], [3.75, 6.64, 35.46], [1.18, 4.75, 35.11], [8.0, 4.82, 34.33], [6.48, 6.54, 34.0], [3.14, 4.79, 33.91], [-0.01, 6.62, 33.5], [5.24, 4.79, 33.12], [2.55, 6.59, 32.7], [7.44, 6.63, 31.93], [0.37, 4.83, 31.53], [4.93, 6.67, 31.18], [8.0, 4.82, 30.78], [1.61, 6.61, 30.62], [3.25, 4.87, 30.55], [6.03, 4.88, 29.49], [8.76, 6.56, 29.22], [1.99, 6.43, 28.28], [3.8, 4.82, 28.46], [6.85, 6.52, 27.82], [0.16, 4.82, 27.91], [4.68, 6.6, 27.24], [7.78, 4.65, 26.95]], "largest_force_eV_per_A": 0.034}, "notes_on_the_results": {"warnings": ["Sr₃SiO₅'s bare levels, and so the dipole, are those of its partly filled plane, and may be far from a real surface's. So may the line-up, where the crystals hardly bond."]}, "run_times": ["structure search with the learned potential PET-MAD and D3 (312 atoms): 1,294 s on 16 vCPUs (AMD EPYC).", "r²SCAN+rVV10 potentials and edges of a bulk crystal in our DFT code (36 atoms): 10 s on 16 vCPUs (AMD EPYC).", "HSE06 band edges of a bulk crystal in our DFT code (36 atoms): 8 s on 60 vCPUs (AMD EPYC).", "r²SCAN+rVV10 potentials and edges of a bulk crystal in our DFT code (28 atoms): 7 s on 16 vCPUs (AMD EPYC).", "HSE06 band edges of a bulk crystal in our DFT code (28 atoms): 85 s on 60 vCPUs (AMD EPYC).", "r²SCAN+rVV10 relaxation of a slab in our DFT code, 3 runs (168 to 312 atoms): 1,324 to 10,869 s each on 16 vCPUs (Intel Xeon).", "r²SCAN+rVV10 single point of a slab in our DFT code, 3 runs (168 to 312 atoms): 621 to 3,883 s each on 16 vCPUs (Intel Xeon).", "r²SCAN+rVV10 relaxation of a slab in our DFT code, 2 runs (144 atoms): 145 to 442 s each on 16 vCPUs (Intel Xeon).", "r²SCAN+rVV10 single point of a slab in our DFT code, 2 runs (144 atoms): 128 to 268 s each on 16 vCPUs (Intel Xeon)."]}